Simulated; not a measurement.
{"formula": "Y5Ge4", "space_group": "Cmce", "property": "plasma frequency and Fermi velocity", "method": {"name": "r²SCAN", "program": "The DFT code and BoltzTraP2 26.3.1", "known_error": "In our tests on 28 metals, its plasma frequencies missed the measured ones by 13% in the median and were mostly too high, most of all in the magnets Fe and FeSn, at 1.7 and 2.6 times the measured."}, "notes": ["BoltzTraP2 interpolated the bands from 236 irreducible k-points. The sums over the Fermi surface are at 300 K, without spin–orbit coupling. The plasma frequency is Drude's, unscreened. All electrons are taken to have one mean free path λ, which isn't calculated. Correlations that make electrons heavier are left out."], "values": {"plasma_frequency_eV": 2.21, "rms_fermi_velocity_1e5_m_per_s": 3.34, "resistivity_times_mean_free_path_1e-16_ohm_m2": 35.8, "lowest_plasma_frequency_eV": 0.69, "highest_plasma_frequency_eV": 2.71, "resistivity_times_mean_free_path_along_best_axis_1e-16_ohm_m2": 23.9, "resistivity_times_mean_free_path_along_worst_axis_1e-16_ohm_m2": 321}, "structure": {"cell": {"a": 14.751, "b": 7.705, "c": 7.717}, "sites": [["Y", "4a", 0, 0, 0], ["Y", "16g", 0.1391, 0.1711, 0.3336], ["Ge", "8d", 0.2029, 0, 0], ["Ge", "8f", 0, 0.1271, 0.6281]], "relaxed_in": "r²SCAN", "starting_structure": "a guess, made by putting other elements into another crystal's structure, and relaxing or resizing it with learned potentials"}, "ground_state": {"method": "r²SCAN", "program": "dft", "energy_above_hull_meV_per_atom": 10, "magnetic_order": "none"}, "notes_on_the_results": {"notes": ["The plasma frequency is 2.71 eV along c, 2.62 along b and 0.69 along a, with a root mean square of 2.21. On their own k-mesh, these sums have 0.41 states per eV and atom at the Fermi level.", "The resistivity times λ is 23.9 × 10⁻¹⁶ Ω m² along c, 25.8 along b and 321 along a, with a harmonic mean of 35.8.", "The remaining notes are on the crystal's structure and ground state.", "The crystal's relaxation began in space group P2_1/c with 36 atoms in the primitive cell, and ended within 0.03 Å of the higher symmetry of space group Cmce."]}, "run_times": {"this_property": ["r²SCAN single point with band energies, 5 runs (18 atoms, 5×5×5 k-mesh): from 22 s (bands at 42 k-points) to 82 s (bands at 320 k-points) on 16 vCPUs, summing to 3.7 min.", "BoltzTraP2, band interpolation and Boltzmann transport, 3 runs (18 atoms, 7 bands): from 2 s (236 irreducible k-points) to 3 s (100 irreducible k-points) on 4 vCPUs (AMD EPYC), summing to 8 s.", "Together these used 59 vCPU-minutes."]}}